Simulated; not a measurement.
{"what": "One H atom of 25 eV hits a rearranged form of amorphous Si₃N₄ with F and NH, along the normal, as an ion from a plasma would", "aimed_at": "a point 0.1 Å from the highest Si atom", "series": "Other records change one of the energy, the projectile, the angle, the aim and the surface.", "method": "Born–Oppenheimer dynamics on r²SCAN forces from plane-wave PAW DFT in VASP, at a cutoff of 400 eV, with the PAW files Si_GW, N_GW_new, H_GW and F_GW_new, the Γ point, Gaussian smearing of 0.08 eV and no dipole correction. Our script moved the atoms by velocity Verlet, with a varying time step. The slab was relaxed in r²SCAN, to forces of 0.02 eV/Å, and starts at rest, with no thermal or zero-point motion. The H arrives as a neutral atom with 25 eV far from the surface, and stands for an ion that has been neutralised on its way in. It starts spin-polarised, and the total spin is free to change. The atoms at the slab's back are on weak springs, with friction and a mass of at least 16 daltons, so that they take up the shock as a deep solid would. Atoms over 6.1 Å to the side of the first contact have a weaker friction, which takes up what would have spread sideways, unless the projectile has touched them or they're off their sites. Spin-polarised states are tried as atoms come loose. They're also tried every 70 steps while a bond is broken. If a trial's state is lower, and the atom or group that gains the moment is loose, that gets the difference back as motion, having been pulled back by too high a state. Otherwise the difference is lost. Whatever comes clear of the slab is taken out of the cell, and its energy is corrected for the rest of its way by calculating it and the slab apart. The run ends 60 fs after the last atom had 1 eV or was on its way out, or at a limit of time or steps. It goes on for up to 510 fs after the hardest collision while a halogen, or a projectile heavier than He, is driven in and most of the energy is potential, since it may then rebound. If a bond has changed, an atom other than H is over 2 Å from its place, or the slab has gained or lost an atom, it's then relaxed with its back held, which is a sudden quench.", "surface": "The slab was cut from a glass that learned NEP potentials quenched from the melt, and that r²SCAN+rVV10 relaxed to zero stress. Its lower part is held, and the cut bonds there are capped with H. The learned PET-MAD-S 1.6 annealed both the glass and the slab's top, and r²SCAN+rVV10 then chose among several forms. This is one patch of 1.2 nm² of one glass, whose sites differ from each other and from other patches'. Its top has tetrahedra that share an edge, which may be unusually reactive. All that, and any count in its name, describes the surface as it was first made. A further search with nothing added, on learned potentials and then in DFT, found a rearranged form, which is the start here. Its energy against the first, in eV a cell, is -0.44 in r²SCAN+rVV10, -0.82 in RPBE and -0.46 in rev-vdW-DF2. Back bonds broken: 2 Si–N. New ones: 2 Si–N. Pairs of tetrahedra that share an edge, which may be unusually reactive: 6, against 5 at first. A real surface needn't have this form. For this impact it was repeated sideways, to 2 times the area. The cell is Si₆₂N₈₂F₁₀H₃₆, over 233 Å², and 8.8 Å thick. Here only 54 atoms count as its back, and the rest are free.", "known_errors": "This is one trajectory, and no yield or mean. The first collision changes smoothly with the aim and the energy, but what leaves and what damage stays can change wholly with a shift of a few tenths of an Å, as a real surface's vibrations would bring. The surface is undamaged, where one under a plasma is soon disordered. The electrons stay in their ground state, so an ion's neutralisation energy and any heating of the electrons are left out. Along the part of its path that lies no more than 1 Å outside the slab, Lindhard and Scharff's formula puts the projectile's loss to them at 2.2 eV (9% of its energy), which is only a rough guide for so slow an atom, and ignores the slab's gap, which should lessen it. The usual cells' sizes and frictions were tested with the learned potential NEP89 and a ZBL repulsion, on 780 impacts of Ar at 25 to 75 eV on 13 surfaces, against cells of about 800 to 1,500 atoms, which for the amorphous ones were wider but no deeper. The projectile's fate was the same in 97%, and the energy that it kept differed by a mean 0.4% of the impact's. Where either cell lost an atom off its top, both lost as many in about 70%. The counts of broken bonds differed by 28% of their mean. This sort of impact hasn't been checked against measurements.", "depths": "Depths count down from the host's top, which is the highest atom of its own elements in the slab at rest, outside any loose molecule, and are negative above that. Bonds are judged by distance.", "first_atoms_near_the_line_of_flight_in_r²SCAN": [{"atom": "F", "depth_Å": -0.63, "off_the_line_by_Å": 0.69, "bonded_to": "1 Si", "its_shortest_bond_Å": 1.59, "Bader_charge_e": -0.84}, {"atom": "Si", "depth_Å": 0.82, "off_the_line_by_Å": 0.1, "bonded_to": "3 N and 1 F", "its_shortest_bond_Å": 1.59, "Bader_charge_e": 3.11}, {"atom": "N", "depth_Å": 0.68, "off_the_line_by_Å": 1.72, "bonded_to": "3 Si", "its_shortest_bond_Å": 1.72, "Bader_charge_e": -2.3}, {"atom": "N", "depth_Å": 1.51, "off_the_line_by_Å": 1.53, "bonded_to": "3 Si", "its_shortest_bond_Å": 1.74, "Bader_charge_e": -2.3}], "outcome_in_r²SCAN": "The H is reflected, and keeps 21.46 eV (85.9% of its energy). Nothing else leaves within 78 fs. No bond is left broken or new.", "the_trajectory_in_r²SCAN": {"fs": 78, "steps": 168, "the_projectile's_greatest_depth_Å": 0.66, "its_closest_approaches_Å": {"F": 0.77, "H": 2.9, "N": 1.04, "Si": 0.77}, "what_came_clear": [{"what": "H", "through": "the top", "clear_after_fs": 18, "kinetic_energy_far_away_eV": 21.46, "degrees_from_the_normal": 43, "turned_by_degrees": 137, "cost_of_the_rest_of_its_way_when_taken_out_eV": 0.04}], "greatest_kinetic_energy_of_one_of_the_slab's_atoms_eV": {"Si": {"in_the_trajectory": 1.7, "from_a_head-on_collision_of_two_free_atoms": 3.34}, "N": {"in_the_trajectory": 0.58, "from_a_head-on_collision_of_two_free_atoms": 6.26}, "F": {"in_the_trajectory": 0.66, "from_a_head-on_collision_of_two_free_atoms": 4.78}, "H": {"in_the_trajectory": 0.11, "from_a_head-on_collision_of_two_free_atoms": 25.0}}, "where_the_energy_is_at_the_end_eV": {"the_motion_of_all_that_left": 21.46, "the_motion_of_all_that_stayed": 1.8, "potential_energy": 1.49, "taken_up_by_friction": 0.13, "lost_by_the_total's_error": 0.11}, "some_steps": {"columns": ["fs", "the projectile's depth, Å", "its kinetic energy, eV", "its nearest atom, Å", "the slab's kinetic energy, eV", "the potential energy, eV"], "rows": [[0.1, -3.41, 25.01, "F 2.86", 0.0, -0.01], [1.0, -2.78, 24.97, "F 2.25", 0.0, 0.03], [2.0, -2.15, 24.64, "F 1.67", 0.0, 0.35], [2.9, -1.52, 23.17, "F 1.13", 0.0, 1.81], [3.9, -0.89, 19.54, "F 0.78", 0.04, 5.41], [4.9, -0.3, 18.07, "F 0.99", 0.29, 6.6], [6.1, 0.18, 14.83, "Si 0.95", 0.78, 9.38], [7.1, 0.39, 20.52, "N 1.05", 1.11, 3.32], [9.1, 0.6, 21.06, "Si 1.45", 1.05, 2.82], [11.8, 0.57, 4.16, "Si 0.77", 1.4, 19.51], [14.9, -0.74, 20.98, "F 1.66", 2.34, 1.58], [16.9, -1.66, 21.51, "F 2.73", 1.88, 1.51], [57.0, null, null, null, 1.4, 1.98]]}}, "the_hardest_collision": {"about": "The step with the greatest force on the projectile, before anything had left. Its potential energy counts from the slab at rest and the projectile far away, and is a single point in each method on r²SCAN's structures.", "fs": 11.8, "depth_Å": 0.57, "nearest_atom": "Si", "distance_Å": 0.77, "r²SCAN_force_eV_per_Å": 73.0, "the_projectile's_kinetic_energy_eV": 4.16, "potential_energy_eV": {"r²SCAN": 19.51, "r²SCAN+rVV10": 19.49, "PBEsol": 19.23, "RPBE": 19.61}, "the_methods'_spread": "0.38 eV, which is 2% of the impact's energy"}, "starting_structure": {"about": "36 atoms at and beneath the first contact, relaxed in r²SCAN. All places are in Cartesian Å, with x and y from the aim, and z from the host's top. The line of flight crosses x = y = 0 at z = -0.82.", "cell": [[-10.136, 10.854, 0.0], [-11.321, -10.854, 0.0], [0.0, 0.0, 22.8]], "r²SCAN_gap_on_these_k-points_eV": 4.48, "atoms": ["H -0.74 -4.56 0.65", "F -0.57 0.39 0.63", "F 4.21 -1.26 0.61", "N -0.95 -3.81 0.00", "F 0.01 3.48 -0.33", "H -4.29 -0.76 -0.58", "N 0.83 -1.51 -0.68", "F -3.28 1.60 -0.72", "H -3.97 -2.93 -0.75", "Si -0.09 -0.03 -0.82", "Si 4.26 -1.42 -0.97", "Si 0.14 -3.04 -1.05", "N -4.80 -1.24 -1.32", "Si -2.01 -3.96 -1.37", "N 3.33 -2.83 -1.45", "N 0.87 1.25 -1.51", "H 3.93 2.52 -1.72", "N 3.14 -0.34 -1.73", "Si 0.15 2.81 -1.78", "N -1.55 -0.13 -1.82", "Si 2.08 -1.66 -1.86", "N 1.16 -4.24 -1.93", "Si -2.51 1.27 -2.09", "N -1.12 -2.73 -2.20", "N -1.48 2.64 -2.41", "Si 2.34 0.97 -2.44", "N 3.35 2.30 -2.53", "N 1.06 3.92 -2.77", "Si -4.30 -0.97 -2.95", "Si -1.52 -1.33 -3.12", "N -3.85 0.73 -3.13", "N 1.21 -1.76 -3.31", "N -3.04 -1.89 -3.71", "N 1.73 0.82 -4.09", "N -0.88 -0.31 -4.52", "Si 0.84 -0.61 -4.52"]}, "run_times": ["r²SCAN relaxation in VASP, 2 runs (190 atoms): 3,212 to 3,741 s each on 32 vCPUs (AMD EPYC, Intel Xeon).", "single points of a free atom or molecule in VASP, in several spin states (r²SCAN) (1 atoms): 30 s on 16 vCPUs (AMD EPYC).", "a leg of a r²SCAN trajectory in VASP, 3 runs (191 atoms): 3,566 to 7,317 s each on 32 vCPUs (Intel Xeon).", "single points in VASP (r²SCAN, r²SCAN+rVV10, PBEsol, RPBE), 2 runs (190 to 191 atoms): 456 to 803 s each on 32 vCPUs (AMD EPYC, Intel Xeon).", "single points of a free atom or molecule in VASP, in several spin states (r²SCAN, r²SCAN+rVV10, PBEsol, RPBE) (1 atoms): 65 s on 16 vCPUs (AMD EPYC).", "r²SCAN single point in VASP, with Bader's charges by critic2 (190 atoms): 361 s on 32 vCPUs (AMD EPYC)."]}